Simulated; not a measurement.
{"formula": "FrICl6", "space_group": "R-3m", "property": "Bader charges", "method": {"name": "r²SCAN+rVV10, with Bader's analysis of the density", "program": "our DFT code", "known_error": "In our tests on over 100 crystals, our DFT code's and VASP's mean charges of an element differed by 0.01 e in the median, and by about 0.3 e at most, in perchlorates, where our DFT code's match a calculation with all the electrons."}, "notes": ["A Bader charge is not an oxidation state: in a salt it's usually smaller, and in an alloy it also counts how the atoms share the space.", "Our own script averages the atoms' charges, and gives any maximum of the density on a bond between two like atoms of a non-metal or metalloid to those atoms.", "The values leave out spin–orbit coupling.", "The remaining notes are on the crystal's structure and ground state.", "Nearly all the compounds of Fr from which the hull is built are copies of like elements' compounds, so a missing competing phase is likelier than usual.", "The gap of a halide in r²SCAN+rVV10 is typically 25 to 35% too narrow, by our tests.", "With spin–orbit coupling a gap in r²SCAN+rVV10 is usually too narrow, so it needn't be nearer the real one than the gap without."], "values": {"mean_charges_e": {"Fr": 0.9, "I": 1.81, "Cl": -0.45}, "mean_basin_volumes_Å3": {"Fr": 40.0, "I": 16.9, "Cl": 32.7}}, "structure": {"cell": {"a": 9.896, "c": 8.994}, "sites": [["Fr", "3a", 0, 0, 0], ["I", "3b", 0, 0, 0.5], ["Cl", "18h", 0.1177, 0.8823, 0.663]], "relaxed_in": "r²SCAN+rVV10", "starting_structure": "a guess, made by putting other elements into another crystal's structure, with its cell estimated from like compounds, by learned potentials and a fit to DFT's volumes"}, "ground_state": {"method": "r²SCAN+rVV10", "program": "our DFT code", "energy_above_hull_meV_per_atom": 13, "magnetic_order": "none"}, "run_times": {"this_property": ["Our DFT code, r²SCAN+rVV10 single point with Bader charges (8 atoms, 160 k-points): 11 s on 4 vCPUs (AMD EPYC)."]}}